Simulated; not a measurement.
{"material": "Pnma CaH₂(011) on Fm-3m AgCl(100)", "family": "junctions of semiconductors and insulators", "design": {"substrate": "AgCl", "film": "CaH2", "fit": 1}, "method": "One abrupt interface between two stoichiometric slabs in vacuum, at 0 K, with the film strained to the substrate. Indices are on the axes of each space group's standard setting. Each crystal was relaxed beforehand in r²SCAN+rVV10 in VASP. The learned potential PET-MAD ranked its faces and endings, and with D3 chose the arrangement, and but for magnetic metals and some other magnets set the film's thinning and inner displacements and each slab's far face, which DFT holds as they are. r²SCAN+rVV10 in our DFT code (PAW, 480 eV, dipole correction) relaxed up to 6 Å on each side of the interface, and the same atoms of each slab alone, for up to three pairs of endings. The values are those of the pair with the highest work of separation less the cost of its two cuts, which is the potential's less what the bare slabs gain in DFT. Band edges are those of the unstrained bulk crystals in HSE06, plus any spin–orbit shift from r²SCAN in VASP, lined up by the atoms' potentials in each slab's middle, and followed to the interface along any field there.", "check_against_measurements": {"summary": "The valence offsets were compared with published measurements on 103 pairs, whatever face was measured, and the conduction offsets on 40, many of them derived from measured gaps. They were 0.91 and 0.93 eV off (root mean square). Half of the valence offsets were within 0.38 eV, but 19 missed by over 1 eV, and the worst by 3.9 eV. Sorted afterwards, those with a face that is said to be made neutral by a partly filled plane, or with a warning of a field, did no better than predicting no change, and those with a gap of over 6 eV were about 1.2 eV off. The work and the dipole are unchecked. About a fifth of the library was added after this comparison: most of its magnets, ordered alloys and semimetals, every crystal of over 24 atoms, and those with Pr, Nd or a noble gas.", "properties": {"valence offset": {"bar": "missed, with a mean error in a change of 0.92 eV, against a bar of 0.35 and 1.76 for predicting no change", "least_change_taken_as_resolved": "0.95 eV"}, "conduction offset": {"bar": "missed, with a mean error in a change of 0.70 eV, against a bar of 0.35 and 1.42 for predicting no change", "least_change_taken_as_resolved": "0.95 eV"}}}, "known_limit": "Our DFT code often warns that a k-mesh, which is shifted off Γ, lacks the crystal's symmetry. For 107 bulk crystals with that warning, the HSE06 gaps were within 0.1 eV of VASP's. Its effect on the slabs is untested.", "warnings": ["Nothing tests how far the two crystals would react in time, or whether this interface could be grown. Other faces, endings or oxygen contents can give very different values."], "caution": "Some of these results are doubtful; see the notes after them.", "substrate": {"formula": "AgCl", "space_group": "Fm-3m", "lattice_lengths_A": [5.502, 5.502, 5.502], "face": "(100)", "cells_in_the_ending": 1, "outer_planes_before_relaxing": "AgCl, AgCl at 2.8 Å", "on_the_relaxed_bare_face": "each element's outermost atom lies at a depth of 0.0 Å for Cl and 0.4 Å for Ag", "hse06_gap_eV": 2.36, "r2scan_rvv10_gap_without_spin_orbit_coupling_eV": 1.42, "spin_orbit_coupling_included": true, "bare_ionisation_energy_eV": 6.4, "bare_electron_affinity_eV": 4.04}, "film": {"formula": "CaH2", "space_group": "Pnma", "lattice_lengths_A": [5.885, 3.543, 6.763], "face": "(011)", "cells_in_the_ending": 1, "outer_planes_before_relaxing": "H₂, Ca₂H₂ at 0.8 Å, Ca₂H₂ at 1.8 Å, H₂ at 2.7 Å", "on_the_relaxed_bare_face": "each element's outermost atom lies at a depth of 0.0 Å for H and 0.7 Å for Ca", "note": "The lattice lengths are the unstrained crystal's, and the bare levels the strained film's.", "hse06_gap_eV": 4.13, "r2scan_rvv10_gap_without_spin_orbit_coupling_eV": 3.54, "spin_orbit_coupling_included": false, "bare_ionisation_energy_eV": 5.66, "bare_electron_affinity_eV": 1.53}, "fit": "2 cells of CaH₂(011) on 6 of AgCl(100), with [01-1] along [011], in 90.8 Å² and 240 atoms; the film is strained by +1.9% and −0.8% in the plane and −0.2% along its normal", "values": {"valence_offset_eV": 0.01, "conduction_offset_eV": 1.78, "work_of_separation_J_per_m2": 1.03, "shortest_distance_across_A": 1.71, "interface_dipole_eV": -0.73, "alignment": "between types I and II, as the two valence edges are nearly level"}, "standard_errors": {}, "definitions": {"valence_offset_eV": "The film's valence edge less the substrate's.", "conduction_offset_eV": "The film's conduction edge less the substrate's.", "work_of_separation_J_per_m2": "The energy to part the interface into two relaxed slabs, with the film still strained.", "shortest_distance_across_A": "The shortest distance between an atom of the substrate and one of the film.", "interface_dipole_eV": "How far joining raises the film's levels against the substrate's, from where a common vacuum level puts them."}, "search": ["the learned potential PET-MAD, with D3's dispersion, relaxed 32 placings, and has a work of separation of 1.02 J/m² for this one", "AgCl ends, before relaxing and in one cell of its face, in AgCl, AgCl at 2.8 Å", "CaH₂ ends, before relaxing and in one cell of its face, in H₂, Ca₂H₂ at 0.8 Å, Ca₂H₂ at 1.8 Å, H₂ at 2.7 Å"], "other_endings": [], "bonding": "shortest distance across 1.71 Å (H–Ag, the film's atom first); contacts within 1.17 times their covalent radii and 0.7 Å of both atoms' shortest: H–Ag 6.6 per nm² at 1.71–1.97 Å, Ca–Cl 6.6 per nm² at 2.72–2.86 Å, Ca–Ag 1.1 per nm² at 3.44 Å", "structure": {"cell_A": [[7.781, 0.0, 0.0], [0.0, 11.672, 0.0], [0.0, 0.0, 53.76]], "symbols": "Ag Cl Ag Cl Ag Cl Ag Cl Ag Cl Ag Cl Ag Cl Ag Cl Ag Cl Ag Cl Ag Cl Ag Cl Ag Cl Ag Cl Ag Cl Ag Cl Ag Cl Ag Cl Ag Cl Ag Cl Ag Cl Ag Cl Ag Cl Ag Cl Ag Cl Ag Cl Ag Cl Ag Cl Ag Cl Ag Cl Ag Cl Ag Cl Ag Cl Ag Cl Ag Cl Ag Cl Ag Cl Ag Cl Ag Cl Ag Cl Ag Cl Ag Cl Ag Cl Ag Cl Ag Cl Ag Cl Ag Cl Ag Cl H H H H Ca Ca Ca Ca H H H H H H H H Ca Ca Ca Ca H H H H H H H H Ca Ca Ca Ca H H H H H H H H Ca Ca Ca Ca H H H H H H H H Ca Ca Ca Ca H H H H H H H H Ca Ca Ca Ca H H H H H H H H Ca Ca Ca Ca H H H H H H H H Ca Ca Ca Ca H H H H H H H H Ca Ca Ca Ca H H H H H H H H Ca Ca Ca Ca H H H H H H H H Ca Ca Ca Ca H H H H H H H H Ca Ca Ca Ca H H H H", "substrate_atoms": 96, "positions_from_the_learned_potential_A": [[1.95, 1.97, 7.55], [0.01, 0.03, 7.34], [0.02, 0.02, 10.12], [1.97, 1.97, 10.25], [1.95, 1.95, 12.97], [0.0, 0.0, 12.97], [0.0, 0.0, 15.72], [1.95, 1.95, 15.72], [1.95, 1.95, 18.47], [0.0, 0.0, 18.47], [0.0, 0.0, 21.22], [1.95, 1.95, 21.22], [1.96, 1.78, 23.86], [0.02, 11.54, 24.16], [0.18, 11.3, 26.98], [1.89, 2.05, 26.48], [1.95, 5.86, 7.55], [0.01, 3.92, 7.34], [0.02, 3.91, 10.12], [1.97, 5.86, 10.25], [1.95, 5.84, 12.97], [0.0, 3.89, 12.97], [0.0, 3.89, 15.72], [1.95, 5.84, 15.72], [1.95, 5.84, 18.47], [0.0, 3.89, 18.47], [0.0, 3.89, 21.22], [1.95, 5.84, 21.22], [1.91, 5.83, 24.53], [0.03, 3.9, 24.0], [0.36, 4.46, 26.71], [3.01, 4.96, 27.69], [1.95, 9.75, 7.55], [0.01, 7.81, 7.34], [0.02, 7.8, 10.12], [1.97, 9.75, 10.25], [1.95, 9.73, 12.97], [0.0, 7.78, 12.97], [0.0, 7.78, 15.72], [1.95, 9.73, 15.72], [1.95, 9.73, 18.47], [0.0, 7.78, 18.47], [0.0, 7.78, 21.22], [1.95, 9.73, 21.22], [2.18, 10.03, 23.98], [0.27, 7.84, 24.06], [0.37, 7.43, 26.6], [2.68, 10.28, 26.86], [5.84, 1.97, 7.55], [3.9, 0.03, 7.34], [3.91, 0.02, 10.12], [5.86, 1.97, 10.25], [5.84, 1.95, 12.97], [3.89, 0.0, 12.97], [3.89, 0.0, 15.72], [5.84, 1.95, 15.72], [5.84, 1.95, 18.47], [3.89, 0.0, 18.47], [3.89, 0.0, 21.22], [5.84, 1.95, 21.22], [6.02, 2.05, 23.97], [4.19, 0.2, 24.02], [4.3, 0.52, 27.54], [6.48, 1.96, 26.96], [5.84, 5.86, 7.55], [3.9, 3.92, 7.34], [3.91, 3.91, 10.12], [5.86, 5.86, 10.25], [5.84, 5.84, 12.97], [3.89, 3.89, 12.97], [3.89, 3.89, 15.72], [5.84, 5.84, 15.72], [5.84, 5.84, 18.47], [3.89, 3.89, 18.47], [3.89, 3.89, 21.22], [5.84, 5.84, 21.22], [5.88, 6.09, 23.76], [3.72, 4.1, 23.84], [4.35, 3.14, 26.1], [5.86, 5.73, 26.28], [5.84, 9.75, 7.55], [3.9, 7.81, 7.34], [3.91, 7.8, 10.12], [5.86, 9.75, 10.25], [5.84, 9.73, 12.97], [3.89, 7.78, 12.97], [3.89, 7.78, 15.72], [5.84, 9.73, 15.72], [5.84, 9.73, 18.47], [3.89, 7.78, 18.47], [3.89, 7.78, 21.22], [5.84, 9.73, 21.22], [5.83, 9.62, 23.89], [3.74, 7.85, 24.14], [3.76, 7.54, 26.79], [6.03, 9.29, 26.52], [4.63, 7.12, 46.42], [0.74, 5.16, 46.42], [6.84, 2.71, 45.93], [2.95, 3.74, 45.93], [2.81, 6.01, 45.67], [6.7, 6.28, 45.67], [4.85, 3.1, 44.93], [0.96, 3.35, 44.93], [0.91, 6.96, 44.79], [4.8, 5.33, 44.79], [3.31, 1.76, 43.88], [7.2, 4.69, 43.88], [6.24, 7.41, 43.53], [2.35, 4.87, 43.53], [0.85, 2.67, 42.75], [4.74, 3.79, 42.75], [4.53, 6.04, 42.61], [0.64, 6.25, 42.61], [6.7, 3.3, 41.79], [2.81, 3.16, 41.79], [2.6, 6.74, 41.6], [6.48, 5.54, 41.6], [5.0, 1.92, 40.86], [1.1, 4.53, 40.86], [0.19, 7.45, 40.4], [4.07, 4.84, 40.4], [2.57, 2.61, 39.62], [6.46, 3.83, 39.62], [6.22, 6.09, 39.48], [2.33, 6.2, 39.48], [0.64, 3.28, 38.65], [4.53, 3.18, 38.64], [4.29, 6.76, 38.51], [0.39, 5.54, 38.51], [6.67, 1.92, 37.73], [2.78, 4.53, 37.73], [1.86, 7.45, 37.27], [5.75, 4.84, 37.27], [4.25, 2.61, 36.49], [0.36, 3.83, 36.49], [0.11, 6.09, 36.35], [4.01, 6.2, 36.35], [2.31, 3.28, 35.51], [6.2, 3.18, 35.51], [5.96, 6.76, 35.37], [2.07, 5.54, 35.37], [0.57, 1.92, 34.59], [4.45, 4.53, 34.59], [3.54, 7.45, 34.14], [7.43, 4.84, 34.14], [5.96, 2.63, 33.38], [2.05, 3.86, 33.36], [1.83, 6.1, 33.2], [5.74, 6.21, 33.21], [4.03, 3.31, 32.42], [0.13, 3.17, 32.37], [7.69, 6.75, 32.2], [3.8, 5.58, 32.26], [2.28, 1.94, 31.57], [6.21, 4.54, 31.49], [5.25, 7.57, 31.05], [1.44, 4.86, 30.94], [7.62, 2.56, 30.17], [3.79, 3.86, 30.29], [3.68, 6.1, 30.1], [7.52, 6.17, 30.03], [5.69, 3.4, 29.21], [1.88, 2.99, 29.18], [0.93, 7.27, 28.2], [5.61, 5.6, 29.25], [3.91, 1.95, 28.75], [0.05, 4.36, 28.55], [4.63, 1.28, 46.42], [0.74, 11.0, 46.42], [6.84, 8.54, 45.93], [2.95, 9.58, 45.93], [2.81, 0.18, 45.67], [6.7, 0.44, 45.67], [4.85, 8.94, 44.93], [0.96, 9.18, 44.93], [0.91, 1.12, 44.79], [4.8, 11.16, 44.79], [3.31, 7.59, 43.88], [7.2, 10.53, 43.88], [6.24, 1.57, 43.53], [2.35, 10.71, 43.53], [0.85, 8.5, 42.75], [4.74, 9.62, 42.75], [4.53, 0.2, 42.61], [0.64, 0.42, 42.61], [6.7, 9.13, 41.79], [2.81, 8.99, 41.79], [2.6, 0.91, 41.6], [6.48, 11.38, 41.6], [5.0, 7.76, 40.86], [1.1, 10.37, 40.86], [0.19, 1.61, 40.4], [4.07, 10.67, 40.4], [2.57, 8.45, 39.62], [6.46, 9.67, 39.62], [6.22, 0.26, 39.48], [2.33, 0.36, 39.48], [0.64, 9.12, 38.65], [4.53, 9.01, 38.64], [4.29, 0.92, 38.51], [0.39, 11.37, 38.51], [6.67, 7.76, 37.73], [2.78, 10.37, 37.73], [1.86, 1.61, 37.27], [5.75, 10.67, 37.27], [4.25, 8.45, 36.49], [0.36, 9.67, 36.49], [0.11, 0.26, 36.35], [4.01, 0.36, 36.35], [2.31, 9.12, 35.51], [6.2, 9.01, 35.51], [5.96, 0.92, 35.37], [2.07, 11.37, 35.37], [0.57, 7.76, 34.59], [4.45, 10.37, 34.59], [3.54, 1.61, 34.14], [7.43, 10.67, 34.14], [5.93, 8.47, 33.36], [2.03, 9.62, 33.35], [1.78, 0.24, 33.26], [5.7, 0.37, 33.25], [3.99, 9.11, 32.37], [0.07, 9.0, 32.34], [7.66, 0.92, 32.28], [3.76, 11.34, 32.37], [2.22, 7.71, 31.25], [6.12, 10.39, 31.43], [5.29, 1.62, 31.13], [1.3, 10.62, 31.12], [7.61, 8.42, 30.14], [3.71, 9.79, 30.21], [3.52, 0.33, 30.33], [7.39, 0.36, 30.16], [5.67, 9.21, 29.19], [1.77, 9.2, 29.2], [1.61, 0.75, 29.28], [5.35, 11.43, 29.04], [3.73, 7.88, 28.61], [7.7, 10.44, 28.64]], "relaxed_positions_A": [[1.95, 1.97, 7.55], [0.01, 0.03, 7.34], [0.02, 0.02, 10.12], [1.97, 1.97, 10.25], [1.95, 1.95, 12.97], [0.0, 0.0, 12.97], [0.0, 0.0, 15.72], [1.95, 1.95, 15.72], [1.95, 1.95, 18.47], [0.0, 0.0, 18.47], [0.0, 0.0, 21.22], [1.95, 1.95, 21.22], [1.92, 1.87, 23.87], [0.04, 11.55, 24.04], [0.23, 11.35, 27.08], [1.8, 1.97, 26.49], [1.95, 5.86, 7.55], [0.01, 3.92, 7.34], [0.02, 3.91, 10.12], [1.97, 5.86, 10.25], [1.95, 5.84, 12.97], [0.0, 3.89, 12.97], [0.0, 3.89, 15.72], [1.95, 5.84, 15.72], [1.95, 5.84, 18.47], [0.0, 3.89, 18.47], [0.0, 3.89, 21.22], [1.95, 5.84, 21.22], [1.92, 5.86, 24.55], [0.03, 3.94, 23.99], [0.32, 4.5, 26.77], [3.03, 4.9, 27.62], [1.95, 9.75, 7.55], [0.01, 7.81, 7.34], [0.02, 7.8, 10.12], [1.97, 9.75, 10.25], [1.95, 9.73, 12.97], [0.0, 7.78, 12.97], [0.0, 7.78, 15.72], [1.95, 9.73, 15.72], [1.95, 9.73, 18.47], [0.0, 7.78, 18.47], [0.0, 7.78, 21.22], [1.95, 9.73, 21.22], [2.13, 9.95, 24.06], [0.24, 7.81, 24.04], [0.33, 7.48, 26.6], [2.7, 10.26, 26.8], [5.84, 1.97, 7.55], [3.9, 0.03, 7.34], [3.91, 0.02, 10.12], [5.86, 1.97, 10.25], [5.84, 1.95, 12.97], [3.89, 0.0, 12.97], [3.89, 0.0, 15.72], [5.84, 1.95, 15.72], [5.84, 1.95, 18.47], [3.89, 0.0, 18.47], [3.89, 0.0, 21.22], [5.84, 1.95, 21.22], [6.04, 2.01, 23.97], [4.12, 0.22, 23.96], [4.39, 0.42, 27.56], [6.44, 2.0, 26.86], [5.84, 5.86, 7.55], [3.9, 3.92, 7.34], [3.91, 3.91, 10.12], [5.86, 5.86, 10.25], [5.84, 5.84, 12.97], [3.89, 3.89, 12.97], [3.89, 3.89, 15.72], [5.84, 5.84, 15.72], [5.84, 5.84, 18.47], [3.89, 3.89, 18.47], [3.89, 3.89, 21.22], [5.84, 5.84, 21.22], [5.84, 6.03, 23.76], [3.73, 4.1, 23.86], [4.22, 2.96, 26.09], [5.87, 5.83, 26.28], [5.84, 9.75, 7.55], [3.9, 7.81, 7.34], [3.91, 7.8, 10.12], [5.86, 9.75, 10.25], [5.84, 9.73, 12.97], [3.89, 7.78, 12.97], [3.89, 7.78, 15.72], [5.84, 9.73, 15.72], [5.84, 9.73, 18.47], [3.89, 7.78, 18.47], [3.89, 7.78, 21.22], [5.84, 9.73, 21.22], [5.79, 9.7, 23.9], [3.75, 7.85, 24.11], [3.77, 7.54, 26.84], [6.06, 9.35, 26.48], [4.65, 7.11, 46.42], [0.76, 5.15, 46.42], [6.86, 2.7, 45.94], [2.97, 3.74, 45.94], [2.83, 6.01, 45.68], [6.72, 6.27, 45.68], [4.87, 3.1, 44.94], [0.98, 3.34, 44.94], [0.93, 6.95, 44.79], [4.82, 5.32, 44.8], [3.33, 1.75, 43.89], [7.22, 4.68, 43.88], [6.27, 7.4, 43.54], [2.38, 4.87, 43.53], [0.87, 2.66, 42.76], [4.76, 3.78, 42.76], [4.55, 6.03, 42.61], [0.66, 6.25, 42.61], [6.73, 3.29, 41.79], [2.84, 3.15, 41.79], [2.62, 6.74, 41.61], [6.51, 5.54, 41.61], [5.02, 1.91, 40.87], [1.13, 4.52, 40.86], [0.21, 7.44, 40.41], [4.1, 4.83, 40.41], [2.6, 2.6, 39.63], [6.49, 3.83, 39.63], [6.24, 6.09, 39.49], [2.36, 6.19, 39.49], [0.66, 3.27, 38.65], [4.55, 3.17, 38.65], [4.31, 6.75, 38.51], [0.42, 5.53, 38.51], [6.7, 1.91, 37.73], [2.8, 4.52, 37.73], [1.89, 7.44, 37.28], [5.77, 4.83, 37.27], [4.27, 2.6, 36.5], [0.38, 3.83, 36.5], [0.14, 6.09, 36.36], [4.03, 6.19, 36.35], [2.34, 3.27, 35.52], [6.23, 3.17, 35.52], [5.99, 6.75, 35.38], [2.09, 5.53, 35.38], [0.59, 1.91, 34.6], [4.48, 4.52, 34.6], [3.56, 7.44, 34.14], [7.45, 4.83, 34.14], [5.96, 2.62, 33.39], [2.05, 3.86, 33.36], [1.84, 6.09, 33.21], [5.74, 6.2, 33.22], [4.03, 3.31, 32.41], [0.13, 3.16, 32.36], [7.69, 6.74, 32.21], [3.81, 5.57, 32.25], [2.26, 1.94, 31.57], [6.21, 4.53, 31.49], [5.24, 7.55, 31.04], [1.45, 4.88, 30.93], [7.6, 2.54, 30.14], [3.78, 3.84, 30.27], [3.65, 6.08, 30.08], [7.51, 6.16, 30.04], [5.67, 3.4, 29.17], [1.87, 2.97, 29.17], [0.95, 7.26, 28.17], [5.6, 5.6, 29.25], [3.91, 1.92, 28.74], [0.04, 4.37, 28.59], [4.65, 1.28, 46.42], [0.76, 10.99, 46.42], [6.86, 8.54, 45.94], [2.97, 9.57, 45.94], [2.83, 0.17, 45.68], [6.72, 0.43, 45.68], [4.87, 8.93, 44.94], [0.98, 9.18, 44.94], [0.93, 1.12, 44.79], [4.82, 11.16, 44.8], [3.33, 7.59, 43.89], [7.22, 10.52, 43.88], [6.27, 1.57, 43.54], [2.38, 10.7, 43.53], [0.87, 8.5, 42.76], [4.76, 9.62, 42.76], [4.55, 0.19, 42.61], [0.66, 0.41, 42.61], [6.73, 9.12, 41.79], [2.84, 8.99, 41.79], [2.62, 0.9, 41.61], [6.51, 11.37, 41.61], [5.02, 7.75, 40.87], [1.13, 10.36, 40.86], [0.21, 1.61, 40.41], [4.1, 10.66, 40.41], [2.6, 8.44, 39.63], [6.49, 9.66, 39.63], [6.24, 0.25, 39.49], [2.36, 0.35, 39.49], [0.66, 9.11, 38.65], [4.55, 9.0, 38.65], [4.31, 0.91, 38.51], [0.42, 11.37, 38.51], [6.7, 7.75, 37.73], [2.8, 10.36, 37.73], [1.89, 1.61, 37.28], [5.77, 10.66, 37.27], [4.27, 8.44, 36.5], [0.38, 9.66, 36.5], [0.14, 0.25, 36.36], [4.03, 0.35, 36.35], [2.34, 9.11, 35.52], [6.23, 9.0, 35.52], [5.99, 0.91, 35.38], [2.09, 11.37, 35.38], [0.59, 7.75, 34.6], [4.48, 10.36, 34.6], [3.56, 1.61, 34.14], [7.45, 10.66, 34.14], [5.94, 8.46, 33.37], [2.03, 9.6, 33.35], [1.78, 0.23, 33.26], [5.7, 0.37, 33.26], [4.0, 9.1, 32.36], [0.08, 8.99, 32.34], [7.66, 0.92, 32.3], [3.76, 11.33, 32.38], [2.2, 7.7, 31.23], [6.09, 10.38, 31.45], [5.29, 1.6, 31.15], [1.29, 10.63, 31.13], [7.59, 8.42, 30.12], [3.69, 9.79, 30.19], [3.53, 0.33, 30.34], [7.37, 0.34, 30.19], [5.66, 9.19, 29.17], [1.77, 9.21, 29.17], [1.6, 0.73, 29.31], [5.35, 11.4, 29.07], [3.73, 7.89, 28.64], [7.69, 10.43, 28.66]], "largest_force_eV_per_A": 0.052}, "notes_on_the_results": {"warnings": ["The joined cell has rearranged, moving an atom of Cl in AgCl by 1.7 Å and an atom of H in CaH₂ by 1.2 Å, and another search could end elsewhere."]}, "run_times": ["structure search with the learned potential PET-MAD and D3 (240 atoms): 583 s on 16 vCPUs (AMD EPYC).", "r²SCAN+rVV10 potentials and edges of a bulk crystal in our DFT code, 2 runs (2 to 12 atoms): 4 to 7 s each on 16 vCPUs (AMD EPYC, Intel Xeon).", "HSE06 band edges of a bulk crystal in our DFT code, 2 runs (2 to 12 atoms): 5 to 9 s each on 16 vCPUs (AMD EPYC, Intel Xeon).", "r²SCAN+rVV10 relaxation of a slab in our DFT code, 3 runs (96 to 240 atoms): 101 to 1,072 s each on 16 vCPUs (Intel Xeon).", "r²SCAN+rVV10 single point of a slab in our DFT code, 3 runs (96 to 240 atoms): 61 to 396 s each on 16 vCPUs (AMD EPYC, Intel Xeon)."]}